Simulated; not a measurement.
{"subject": "Segregation of F to the Σ9 (114)[1-10] symmetric tilt boundary of Mo (bcc)", "series": ["Guests at the Σ9 (114)[1-10] symmetric tilt boundary of Mo (bcc), in which the guest changes", "F at the grain boundaries of Mo (bcc), in which the boundary changes", "F at the Σ9 (114)[1-10] symmetric tilt boundary of bcc metals, in which the host changes"], "method": "Plane-wave PAW r²SCAN, at a cutoff of 570 eV, with no spin–orbit coupling, zero-point energy or entropy. The periodic cell has 144 sites and one guest for every 0.84 nm² of the boundary, 8.9 Å from its images. Its size is fixed, and its second boundary, whose atoms are held, is 13.6 Å away. The learned potential PET-MAD proposed forms at the boundary from 80 starts. r²SCAN relaxed 7 of those forms, mostly the likeliest to be lowest. The perfect crystal, in a cell of 128 sites, was searched likewise. The starts had the guest both on sites and in holes, and an atom that it replaces goes to the perfect crystal. A guest beside a vacancy wasn't tried, and a large one may lie lower there. Relaxations ran to 0.015 eV/Å, looser than the program's default, on 5 k-points with a Gaussian smearing of 0.25 eV. Each energy is a single point on 24 k-points, at a smearing of 0.15 eV, with a search for lower electronic states, extrapolated to no smearing. In those the program solves a few k-points and interpolates to the rest, which isn't its default, and the search's trials take a coarser mesh. The other cells' meshes are about as dense. The other methods are such single points on r²SCAN's lowest structures, scaled to their own volume of Mo: PBEsol (510 eV, lengths × 0.9932) and RPBE (510 eV, lengths × 1.008). Neighbours are an element's atoms up to 1.25 times as far as its nearest. A segregation energy is a form's energy less that of the guest's lowest form in the perfect crystal, so a negative one means that the boundary binds it. Whether the guest would dissolve or precipitate isn't tested.", "known_errors": "In our tests on 14 cases in metals, twice the area moved the lowest segregation energy by 0.04 eV on average (6% of the mean size, and at most 0.20 eV), and the change in the work of separation by 0.05 eV on average (5% of the mean size, and at most 0.39 eV). Harder searches on other potentials found a form over 0.05 eV lower, in the bulk or at the boundary, in none of 40 random cases, and on the faces in 1 of 40.", "lab_check": "This sort missed its lab check, of segregation energies in metals. Differences between guests' enthalpies in one metal were off by 0.43 eV, or 139% of their measured size. The median of three of our higher-energy boundaries stood for a polycrystal. Ours is the lowest site's energy at 0 K, while a measurement is made hot, and averages over many sites.", "clean_boundary": {"method": "r²SCAN", "crystal": "bcc", "sigma": 9, "disorientation_deg": 38.94, "energy_J_m2": 2.092, "excess_volume_A": 0.28, "work_of_separation_J_m2": 4.62, "roomiest_hole_radius_A": 2.16, "roomiest_hole_radius_in_the_bulk_A": 1.76, "repeat_in_coincidence_cells": 1, "found_by": "A search of 4,079 trials on interatomic potentials, ranked by the learned PET-MAD, varied the grains' slide, the boundary's number of atoms and its repeat, at the crystal's composition. r²SCAN relaxed the lowest candidates, and this is the lowest of those that ended soundly, or the simplest that ties with it."}, "in_the_perfect_crystal": [{"form": "in place of Mo", "r²SCAN": {"site_without_the_guest": {"neighbours": "14 Mo at a mean 2.91 Å", "Voronoi_volume_A3": 15.6}, "guest_off_that_site_A": 1.08, "guest_to_neighbours_A": {"Mo": [2.16, 2.32, 2.32, 2.33, 2.33]}, "guest_Voronoi_volume_A3": 14.8, "largest_move_of_the_host_A": 0.09, "guest_Bader_charge_e": -0.79}}, {"form": "interstitial", "r²SCAN": {"nearest_site_of_the_clean_cell_A": 1.76, "guest_to_neighbours_A": {"Mo": [2.03, 2.03, 2.03, 2.03]}, "guest_Voronoi_volume_A3": 11.0, "largest_move_of_the_host_A": 0.28, "guest_Bader_charge_e": -0.82, "above_the_lowest_eV": 0.34}}], "at_the_boundary": [{"form": "interstitial, on the plane", "such_places_per_nm2": 9.5, "r²SCAN": {"nearest_site_of_the_clean_cell_A": 1.52, "guest_to_neighbours_A": {"Mo": [2.18, 2.23, 2.29, 2.31, 2.66, 2.7]}, "guest_Voronoi_volume_A3": 13.8, "largest_move_of_the_host_A": 0.7, "guest_Bader_charge_e": -0.82, "segregation_energy_eV": -2.78}}, {"form": "interstitial, 1.1 Å from the plane", "such_places_per_nm2": 9.5, "r²SCAN": {"nearest_site_of_the_clean_cell_A": 1.4, "guest_to_neighbours_A": {"Mo": [2.14, 2.15, 2.16, 2.23, 2.45]}, "guest_Voronoi_volume_A3": 13.2, "largest_move_of_the_host_A": 0.9, "guest_Bader_charge_e": -0.81, "segregation_energy_eV": -2.43}}, {"form": "interstitial, 1.0 Å from the plane", "such_places_per_nm2": 9.5, "r²SCAN": {"nearest_site_of_the_clean_cell_A": 1.68, "guest_to_neighbours_A": {"Mo": [2.13, 2.14, 2.15, 2.22, 2.54]}, "guest_Voronoi_volume_A3": 13.2, "largest_move_of_the_host_A": 0.49, "guest_Bader_charge_e": -0.81, "segregation_energy_eV": -2.41}}, {"form": "interstitial, 0.8 Å from the plane", "such_places_per_nm2": 9.5, "r²SCAN": {"nearest_site_of_the_clean_cell_A": 1.29, "guest_to_neighbours_A": {"Mo": [2.06, 2.08, 2.12, 2.35]}, "guest_Voronoi_volume_A3": 13.7, "largest_move_of_the_host_A": 0.93, "guest_Bader_charge_e": -0.81, "segregation_energy_eV": -2.09}}, {"form": "interstitial, 1.6 Å from the plane", "such_places_per_nm2": 4.75, "r²SCAN": {"nearest_site_of_the_clean_cell_A": 1.36, "guest_to_neighbours_A": {"Mo": [2.17, 2.19, 2.21, 2.31, 2.52, 2.65]}, "guest_Voronoi_volume_A3": 12.7, "largest_move_of_the_host_A": 0.83, "guest_Bader_charge_e": -0.83, "segregation_energy_eV": -2.06}}, {"form": "in place of Mo, 1.4 Å from the plane", "such_places_per_nm2": 4.75, "r²SCAN": {"site_without_the_guest": {"neighbours": "13 Mo at a mean 2.90 Å", "Voronoi_volume_A3": 16.2}, "guest_off_that_site_A": 1.05, "guest_to_neighbours_A": {"Mo": [2.21, 2.23, 2.35, 2.71]}, "guest_Voronoi_volume_A3": 16.5, "largest_move_of_the_host_A": 0.67, "guest_Bader_charge_e": -0.81, "segregation_energy_eV": -1.79}}], "lowest_form": {"segregation_energy_eV": {"r²SCAN": -2.78, "PBEsol": -2.66, "RPBE": -2.52}, "agreement": "The methods agree on the sign. In r²SCAN, PBEsol and RPBE the boundary binds the guest. They span 0.26 eV, or 9% of the largest."}, "cohesion": {"method": "The cell is parted at the weakest cut that was found for the clean boundary (others may be as weak) by 13 Å of vacuum, with a dipole correction, and relaxed. The change in the work of separation is the guest's energy on the faces less that in its lowest form at the boundary (Rice and Wang's measure), so a positive one strengthens it and a negative one embrittles it. This is ideal brittle parting, with no plasticity, and it matters only as far as the guest gathers there. r²SCAN relaxed 4 of the potential's forms on the faces.", "lab_check": "This sort passed its lab check, of the sign of a guest's effect on cohesion in metals. Most of those measurements are loose, and the size of the change is unchecked.", "with_the_guest_in_its_lowest_form_on_or_just_under_either_face": {"form": "added, 1.4 Å beyond the outermost plane of a face", "r²SCAN": {"guest_to_neighbours_A": {"Mo": [2.08, 2.15]}, "largest_move_of_the_host_A": 0.09, "guest_Bader_charge_e": -0.73, "change_in_work_function_eV": 0.14, "segregation_energy_eV": -5.8}, "change_in_work_of_separation_eV_per_guest": {"r²SCAN": -3.02, "PBEsol": -3.06, "RPBE": -3.16}, "at_this_coverage": {"r²SCAN": {"J_m2": -0.57, "percent_of_the_clean_work": -12.4}}, "agreement": "The methods agree on the sign. In r²SCAN, PBEsol and RPBE it lowers the work of separation of the boundary. They span 0.14 eV, or 4% of the largest."}, "with_the_guest_left_where_that_cut_finds_it": "the same form"}, "structure": {"about": "The lowest form at the boundary, relaxed in r²SCAN, in Å, from the guest outwards. The boundary is normal to z.", "cell": [[8.912, 0.0, 0.0], [0.0, 9.452, 0.0], [0.0, 0.0, 27.294]], "atoms": "F 0.00 0.00 0.00; Mo -2.18 -0.07 0.00; Mo 0.80 2.08 0.00; Mo 0.74 0.44 2.12; Mo 0.74 0.50 -2.13; Mo 0.74 -2.14 -1.41; Mo 0.74 -2.19 1.40; Mo -1.50 -2.69 -0.02; Mo 3.31 -0.05 0.02; Mo -1.50 2.62 1.39; Mo -1.49 2.70 -1.37; Mo -1.52 -1.56 -2.77; Mo -1.52 -1.62 2.76; Mo -1.51 0.98 3.48; Mo -1.51 1.06 -3.46; Mo 2.93 -2.67 -0.02; Mo 2.93 2.61 1.39; Mo 2.93 2.69 -1.37; Mo 0.72 3.11 2.79; Mo 0.72 3.19 -2.77; Mo -3.73 2.11 0.00; Mo -3.77 0.45 2.08; Mo -3.77 0.51 -2.08; Mo 2.95 -1.55 -2.78; Mo 2.95 -1.62 2.78; Mo 0.71 -1.01 -4.27; Mo 0.71 -1.09 4.27; Mo -3.76 -2.12 -1.39; Mo -3.76 -2.17 1.39; Mo 2.93 0.98 3.49; Mo 2.93 1.06 -3.48; Mo 0.71 4.65 0.21; Mo -1.51 -4.24 -2.04; Mo -1.52 -4.31 2.01; Mo 0.72 -3.67 -3.48; Mo 0.71 -3.74 3.47; Mo 0.71 1.52 4.99; Mo 0.72 1.60 -4.98; Mo 2.94 -4.24 -2.06; Mo 2.94 -4.31 2.02; Mo -3.74 3.11 2.79; Mo -3.74 3.19 -2.76; Mo -3.75 -1.02 -4.27; Mo -3.75 -1.10 4.28; Mo -1.51 3.64 4.28; Mo -1.50 3.72 -4.27; Mo -1.51 -0.50 -5.74; Mo -1.51 -0.59 5.73; Mo -3.73 -4.71 0.26; Mo -1.51 -3.13 -4.98; Mo -1.51 -3.21 4.97; Mo -3.74 -3.68 -3.50; Mo 2.94 3.64 4.28; Mo -3.75 -3.75 3.50; Mo 2.94 3.72 -4.27; Mo -3.74 1.52 5.00; Mo -3.74 1.60 -4.99; Mo 2.94 -0.50 -5.74; Mo 2.94 -0.59 5.74; Mo 2.94 -3.13 -4.99; Mo 2.94 -3.21 4.98; Mo -1.52 2.02 6.45; Mo -1.52 2.11 -6.43; Mo 0.72 -2.62 -6.44; Mo 0.71 -2.70 6.45; Mo 0.71 4.14 5.75; Mo 0.71 4.22 -5.74; Mo 0.72 0.03 -7.23; Mo 0.72 -0.06 7.24; Mo 2.95 2.03 6.45; Mo 2.95 2.11 -6.44; Mo -3.74 -2.61 -6.44; Mo -3.74 -2.70 6.45; Mo -3.74 4.14 5.74; Mo -3.74 4.23 -5.73; Mo -3.74 0.03 -7.23; Mo -3.74 -0.06 7.25; Mo -1.51 -2.08 -7.94; Mo -1.51 -2.17 7.95; Mo 0.72 2.56 7.95; Mo 0.72 2.65 -7.94; Mo 2.94 -2.08 -7.94; Mo -1.51 4.67 7.24; Mo 2.94 -2.17 7.95; Mo -1.51 -4.69 -7.23; Mo -1.51 0.45 8.70; Mo -1.51 0.56 -8.70; Mo 2.94 4.67 7.24; Mo 2.95 -4.69 -7.23; Mo -3.74 2.56 7.95; Mo -3.74 2.65 -7.94; Mo 2.94 0.45 8.70; Mo 2.95 0.56 -8.71; Mo 0.72 -1.57 -9.40; Mo 0.72 -1.67 9.41; Mo 0.72 -4.17 -8.71; Mo 0.72 -4.27 8.70; Mo -1.51 3.06 9.41; Mo -1.51 3.16 -9.40; Mo -3.74 -1.57 -9.40; Mo -3.74 -1.67 9.41; Mo 0.72 1.09 -10.19; Mo 0.72 0.99 10.20; Mo 2.94 3.06 9.41; Mo 2.95 3.16 -9.40; Mo -3.74 -4.17 -8.70; Mo -3.74 -4.27 8.70; Mo -3.74 1.09 -10.19; Mo -3.74 0.99 10.20; Mo -1.51 -3.64 -10.19; Mo -1.51 -3.74 10.20; Mo -1.51 -1.04 -10.89; Mo -1.51 -1.13 10.91; Mo 2.95 -3.64 -10.19; Mo 2.94 -3.74 10.20; Mo 2.95 -1.03 -10.89; Mo 2.95 -1.13 10.91; Mo 0.72 3.59 10.91; Mo 0.72 3.69 -10.89; Mo -1.51 1.56 11.61; Mo -1.51 1.66 -11.66; Mo 0.72 -3.16 11.61; Mo 0.72 -3.07 -11.66; Mo 2.95 1.56 11.61; Mo -3.74 3.59 10.91; Mo -3.74 3.69 -10.89; Mo 2.95 1.66 -11.66; Mo 0.72 -0.50 -12.28; Mo 0.72 -0.61 12.29; Mo -3.74 -3.16 11.61; Mo -3.74 -3.07 -11.66; Mo -3.74 -0.50 -12.28; Mo -3.74 -0.61 12.29; Mo -1.51 4.11 12.29; Mo -1.51 4.23 -12.28; Mo 2.95 4.11 12.29; Mo 2.95 4.23 -12.28; Mo 0.72 2.10 -13.44; Mo -1.51 0.01 13.63; Mo -1.51 -2.62 -13.44; Mo 2.95 0.01 13.63; Mo 2.95 -2.62 -13.44; Mo -3.74 2.10 -13.44; Mo 0.72 -4.72 13.63; Mo -3.74 -4.72 13.63"}, "run_times": ["relaxations with the learned potential PET-MAD, which propose the guest's sites, 4 runs (128 to 144 atoms): 80 to 655 s each on 16 vCPUs (AMD EPYC).", "r²SCAN relaxation, 3 runs (128 to 129 atoms): 215 to 326 s each on 8 vCPUs (AMD EPYC).", "r²SCAN relaxation, in which at least one calculation stopped for want of memory: 594 s on 8 vCPUs (AMD EPYC).", "r²SCAN relaxation, 5 runs (129 to 145 atoms): 245 to 1,272 s each on 16 vCPUs (AMD EPYC, Intel Xeon).", "r²SCAN single point, with a search for lower electronic states, in the DFT code, 3 runs (128 to 129 atoms): 343 to 412 s each on 16 vCPUs (AMD EPYC).", "PBEsol stresses of the perfect crystal, for its lattice, in the DFT code (1 atoms): 5 s on 16 vCPUs (AMD EPYC).", "PBEsol single point, with a search for lower electronic states, in the DFT code, 4 runs (128 to 145 atoms): 27 to 34 s each on one H200.", "RPBE stresses of the perfect crystal, for its lattice, in the DFT code (1 atoms): 4 s on 16 vCPUs (AMD EPYC).", "RPBE single point, with a search for lower electronic states, in the DFT code, 3 runs (128 to 144 atoms): 18 to 50 s each on one H200.", "r²SCAN relaxation, 9 runs (144 to 145 atoms): 16 to 37 s each on one H100.", "r²SCAN single point, with a search for lower electronic states, in the DFT code, 6 runs (144 to 145 atoms): 51 to 108 s each on one H200.", "r²SCAN relaxation, 8 runs (144 to 145 atoms): 16 to 27 s each on one H200.", "r²SCAN single point, with a search for lower electronic states, in the DFT code, 4 runs (145 atoms): 58 to 145 s each on one H100.", "RPBE single point, with a search for lower electronic states, in the DFT code, 3 runs (144 to 145 atoms): 29 to 70 s each on one H100.", "PBEsol single point, with a search for lower electronic states, in the DFT code, 2 runs (144 to 145 atoms): 58 to 59 s each on one H100."]}